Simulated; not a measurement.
{"property": "how strain changes a point defect's energies", "host": "polar Hf0.5Zr0.5O2 with its cations ordered", "formula": "HfZrO4", "defect": "C on a site of O paired with La on a site of Zr", "symbol": "C_O–La_Zr", "method": "Plane-wave PAW DFT, in a supercell of 144 sites with one k-point away from Γ, Gaussian smearing of 0.01 eV and no symmetry, at 0 K and without vibrations, dispersion or spin–orbit coupling. Each charge starts from its own lowest site, structure and spin, which a search of many sites, rebonded shapes and random moves had found in r²SCAN and HSE06, without strain and with an older build. HSE06 relaxed the atoms to 0.005 eV/Å without strain, and to 0.01 at each strain of the series. DD-r²SCAN and r²SCAN each moved the atoms again, without strain. Each method has its own lattice and elastic constants, and its cutoff's middle is 510 eV in HSE06, 570 eV in DD-r²SCAN and 570 eV in r²SCAN. DD-r²SCAN is a dielectric-dependent global hybrid on r²SCAN, whose 20.5% of exact exchange is the inverse of r²SCAN's optical permittivity. Each relaxed cell was searched for lower electronic states, with an open shell's net spin held. A strained one starts from the unstrained structure and magnetic order, so another form may come lower under strain. Dipoles come from the stress less the perfect supercell's, averaged over the defect's own symmetry. Charged formation energies have Kumagai and Oba's correction, with r²SCAN's static permittivity and its slope in the strain. Their dipoles take the band edge's own slope, in place of the program's estimated offset.", "known_error": "Against measurements, and as a share of their mean size, HSE06 missed the volumes of 12 dopants in Si, Ge, GaAs and diamond by 20% on average, the pressure shifts of 16 levels in Si, Ge, GaAs and InP by 19%, and the traceless dipoles of 6 defects in Si and diamond by 26%, with every clear sign right. Most of those levels' shifts are largely the band's own. No other host was checked, and so no oxide or nitride.", "definitions": "Strain and stress are positive in tension. The conventional cell's a lies along x and its b in the plane of x and y, and tensors are listed as xx, yy, zz, yz, xz and xy. The elastic dipole is minus the formation energy's slope in the strain, with the atoms' chemical potentials fixed. The relaxation volume is that energy's slope in the pressure, where 1 Å³ is 6.24 meV/GPa. It's the crystal's change of volume at a fixed number of sites. An atom's listed neighbours are only its nearest, and may leave out bonds that are over about a tenth longer. A charged defect's values depend on where its electrons go, and have the Fermi level tied to the valence band's top unless they name the conduction band. Where a strain splits either edge, dipoles and slopes take its mean, while the series takes the highest valence state and the lowest conduction one. Under biaxial strain the crystal is a film on the named plane with a free face, and under uniaxial stress a bar along the named direction with free sides, both by linear elasticity. The values hold only for the printed form and its copies under the host's symmetry. Any form on an unlike site or along an unlike bond wasn't strained, though it can lie close in energy and have slopes of the other sign.", "notes": ["By the search it can also take the charge -3, +3 and +5, at which it wasn't strained.", "All the methods share a supercell and k-point that needn't have the host's symmetry. Where an unpaired electron has nearly equal orbitals to choose from, that can pick one or turn the dipole."], "host_crystal": {"space_group": "Pc", "a_b_c_Å": {"HSE06": [5.256, 5.046, 5.072], "DD-r²SCAN": [5.242, 5.034, 5.059], "r²SCAN": [5.265, 5.051, 5.078]}, "β_in_HSE06_degrees": 90.2, "volume_per_atom_Å3": {"HSE06": 11.21, "DD-r²SCAN": 11.13, "r²SCAN": 11.25}, "bulk_modulus_GPa": {"HSE06": 215, "DD-r²SCAN": 227, "r²SCAN": 214}, "elastic_constants_in_HSE06_GPa": {"C11": 370, "C12": 141, "C13": 105, "C22": 415, "C23": 132, "C25": 3, "C33": 406, "C35": 3, "C44": 95, "C46": -2, "C55": 88, "C66": 130}, "band_gap_eV": {"HSE06": 5.63, "DD-r²SCAN": 6.36, "r²SCAN": 4.47}, "gap_under_pressure_meV_per_GPa": {"HSE06": 10.9, "DD-r²SCAN": 13.5, "r²SCAN": 13.0}, "dipole_to_add_per_unit_charge_for_the_conduction_band_in_HSE06_eV": [-0.3, 3.6, 4.3, 0.0, 0.6, 0.0]}, "states": [{"charge": 1, "net_spin_μB": 0, "structure_in_HSE06": {"point_group_within_0.1_Å": "1", "in_words": "One La has 6 O at 2.28 to 2.45 Å, 1 C at 2.77 Å and 1 O at 2.77 Å, and lies 0.29 Å from a site of Zr, which in the perfect crystal has 7 neighbours at a mean 2.16 Å. One C lies between the sites, with 2 O at 1.48 to 1.49 Å and 1 Hf at 2.14 Å. A site of O, which in the perfect crystal has 4 neighbours at a mean 2.19 Å, is empty, with 1 La at 1.85 Å, 1 Hf at 2.39 Å, 1 Zr at 2.40 Å and 1 Hf at 2.70 Å from its middle. The host's other largest moves are Hf by 0.61 Å, O by 0.47 Å, O by 0.36 Å and O by 0.33 Å.", "nearest_atoms_Å": ["C 0.55 0.77 0.81", "La -0.88 -0.86 -0.92", "O 1.02 2.16 0.80", "O 0.58 0.28 2.22", "Hf -1.18 1.69 1.67", "O -0.08 -2.71 -1.99", "O -1.70 -1.93 1.00", "Hf 2.12 -0.93 1.34", "Zr 1.76 1.50 -1.21", "O 0.70 0.22 -2.41", "O -2.83 -1.95 -1.92", "O -2.15 0.57 -2.43", "O -2.46 0.54 0.31", "O 0.92 -2.39 0.54"]}, "Bader_charges_and_volumes_in_HSE06": "La +2.18 e and 16.6 Å³; C -0.15 e and 9.7 Å³; the perfect host's Hf +2.78 e and 9.7 Å³; the perfect host's O -1.38 e and 11.9 Å³; the perfect host's Zr +2.74 e and 9.8 Å³", "elastic_dipole_eV": {"HSE06": [33.2, 16.5, 15.9, -2.3, -7.8, -2.0], "DD-r²SCAN": [33.8, 16.9, 15.5, -2.2, -7.6, -2.8], "r²SCAN": [31.9, 16.0, 14.8, -2.1, -7.2, -2.8]}, "relaxation_volume_Å3": {"HSE06": 17.0, "DD-r²SCAN": 15.9, "r²SCAN": 16.0}, "relaxation_volume_with_the_Fermi_level_at_the_conduction_band_Å3": {"HSE06": 18.7, "DD-r²SCAN": 18.1, "r²SCAN": 18.1}, "slopes_of_the_formation_energy": {"meV_per_%_of_biaxial_strain": {"(0 0 1)": {"HSE06": -406, "DD-r²SCAN": -413, "r²SCAN": -390}}, "meV_per_%_of_strain_under_uniaxial_stress": {"[1 0 0]": {"HSE06": -258, "DD-r²SCAN": -258, "r²SCAN": -243}}}}, {"charge": 0, "net_spin_μB": 1, "structure_in_HSE06": {"point_group_within_0.04_Å": "1", "in_words": "One La has 6 O at 2.33 to 2.52 Å, 1 C at 2.52 Å and 1 O at 2.98 Å, and lies 0.28 Å from a site of Zr, which in the perfect crystal has 7 neighbours at a mean 2.16 Å. One C has 1 O at 1.43 Å, 1 Hf at 2.17 Å and 1 Zr at 2.17 Å, and lies 0.81 Å from a site of O, which in the perfect crystal has 3 neighbours at a mean 2.10 Å. The host's other largest moves are Zr by 0.47 Å, O by 0.33 Å and O by 0.31 Å. The largest moments, in μB, are 0.53 on C and 0.11 on O.", "nearest_atoms_Å": ["C 0.44 -1.13 -0.36", "La -0.45 1.11 0.37", "O 0.95 -2.39 -0.79", "Hf -0.36 -1.37 -2.36", "Zr 2.35 -1.18 0.68", "O 0.90 2.43 1.74", "O -2.48 0.23 -0.45", "O -1.24 0.26 2.44", "O 1.08 2.45 -0.96", "O -1.74 2.76 -0.94", "O -1.87 2.71 1.72", "O 1.39 -0.25 2.28", "O 3.92 0.15 2.01"]}, "Bader_charges_and_volumes_in_HSE06": "La +2.16 e and 16.6 Å³; C -0.55 e and 11.6 Å³", "elastic_dipole_eV": {"HSE06": [19.3, 19.0, 25.1, -2.8, 1.9, 2.6], "DD-r²SCAN": [20.1, 19.8, 25.6, -2.9, 2.3, 2.7], "r²SCAN": [19.0, 19.0, 24.6, -2.8, 2.0, 2.6]}, "relaxation_volume_Å3": {"HSE06": 15.7, "DD-r²SCAN": 15.5, "r²SCAN": 15.6}, "slopes_of_the_formation_energy": {"meV_per_%_of_biaxial_strain": {"(0 0 1)": {"HSE06": -236, "DD-r²SCAN": -246, "r²SCAN": -232}}, "meV_per_%_of_strain_under_uniaxial_stress": {"[1 0 0]": {"HSE06": -97, "DD-r²SCAN": -97, "r²SCAN": -91}}}}, {"charge": -1, "net_spin_μB": 0, "structure_in_HSE06": {"point_group_within_0.1_Å": "1", "in_words": "One La has 6 O at 2.29 to 2.49 Å, 1 C at 2.46 Å and 1 O at 2.78 Å, and lies 0.29 Å from a site of Zr, which in the perfect crystal has 7 neighbours at a mean 2.16 Å. One C has 1 O at 1.54 Å, 1 Hf at 2.12 Å and 1 Zr at 2.12 Å, and lies 0.73 Å from a site of O, which in the perfect crystal has 4 neighbours at a mean 2.19 Å. The host's other largest moves are O by 0.35 Å, O by 0.35 Å and Hf by 0.33 Å.", "nearest_atoms_Å": ["C 0.69 0.81 0.63", "La -0.69 -0.81 -0.62", "O 1.21 2.17 1.11", "Hf -0.81 1.59 1.90", "Zr 1.89 1.51 -0.97", "O 0.07 -2.71 -1.66", "O -1.53 -1.89 1.33", "O 0.83 0.24 -2.20", "O -2.29 0.55 0.61", "O -2.00 0.62 -2.12", "O -2.69 -1.91 -1.60", "O 1.07 -2.36 0.88"]}, "Bader_charges_and_volumes_in_HSE06": "La +2.14 e and 16.4 Å³; C -1.03 e and 11.6 Å³", "elastic_dipole_eV": {"HSE06": [18.8, 17.7, 28.4, -1.6, -6.6, -2.0], "DD-r²SCAN": [20.3, 18.8, 29.6, -1.7, -7.1, -2.1], "r²SCAN": [19.0, 17.7, 28.2, -1.6, -6.8, -2.1]}, "relaxation_volume_Å3": {"HSE06": 16.3, "DD-r²SCAN": 16.5, "r²SCAN": 16.4}, "relaxation_volume_with_the_Fermi_level_at_the_conduction_band_Å3": {"HSE06": 14.6, "DD-r²SCAN": 14.3, "r²SCAN": 14.3}, "slopes_of_the_formation_energy": {"meV_per_%_of_biaxial_strain": {"(0 0 1)": {"HSE06": -200, "DD-r²SCAN": -214, "r²SCAN": -197}}, "meV_per_%_of_strain_under_uniaxial_stress": {"[1 0 0]": {"HSE06": -89, "DD-r²SCAN": -94, "r²SCAN": -86}}}}], "levels": [{"transition": "(+1/0)", "notes": ["These charges' lowest forms are different centres, on unlike sites, along unlike axes or with their parts exchanged. So this level and its shifts hold only if the defect can move from one to the other."], "above_the_valence_band_eV": {"HSE06": 3.19, "DD-r²SCAN": 3.37, "r²SCAN": 2.24}, "growth_of_its_distance_from_the_valence_band_meV_per_GPa": {"HSE06": -8, "DD-r²SCAN": -3, "r²SCAN": -2}, "growth_of_its_distance_from_the_conduction_band_meV_per_GPa": {"HSE06": 19, "DD-r²SCAN": 16, "r²SCAN": 15}}, {"transition": "(0/-1)", "notes": ["These charges' lowest forms are different centres, on unlike sites, along unlike axes or with their parts exchanged. So this level and its shifts hold only if the defect can move from one to the other."], "above_the_valence_band_eV": {"HSE06": 3.27, "DD-r²SCAN": 3.76, "r²SCAN": 2.55}, "growth_of_its_distance_from_the_valence_band_meV_per_GPa": {"HSE06": 4, "DD-r²SCAN": 6, "r²SCAN": 5}, "growth_of_its_distance_from_the_conduction_band_meV_per_GPa": {"HSE06": 7, "DD-r²SCAN": 8, "r²SCAN": 8}}], "agreement_of_the_methods": "Each of the defect's volumes and slopes has 3 methods. Of the 15 that aren't close to zero, they agree on every sign, and their range is a median 6% of the largest size. They agree on the order of the charges' volumes.", "series_in_HSE06": {"hydrostatic_pressure": {"volume_change_%": [-1.5, 0.0, 1.5], "pressure_GPa": [3.38, 0.0, -3.06], "band_gap_eV": [5.668, 5.627, 5.598], "charge_+1": {"change_in_formation_energy_meV": [338, 0, -344], "the_same_at_the_conduction_band_meV": [379, 0, -373], "mean_distance_from_La_to_its_6_nearest_O_Å": [2.386, 2.398, 2.412], "mean_distance_from_C_to_its_2_nearest_O_Å": [1.485, 1.484, 1.482]}, "charge_0": {"change_in_formation_energy_meV": [320, 0, -312], "mean_distance_from_La_to_its_6_nearest_O_Å": [2.401, 2.412, 2.423], "mean_distance_from_C_to_its_1_nearest_O_Å": [1.427, 1.427, 1.426]}, "charge_-1": {"change_in_formation_energy_meV": [337, 0, -317], "mean_distance_from_La_to_its_6_nearest_O_Å": [2.401, 2.414, 2.427], "mean_distance_from_C_to_its_1_nearest_O_Å": [1.538, 1.542, 1.545]}, "(+1/0)_between_different_centres_above_the_valence_band_eV": [3.173, 3.191, 3.223], "(0/-1)_between_different_centres_above_the_valence_band_eV": [3.286, 3.268, 3.263]}, "biaxial_strain_on_(0 0 1)": {"strain_%": [-2.0, -1.0, 0.0, 1.0, 2.0], "stress_GPa": [-10.21, -4.89, 0.0, 4.36, 8.01], "volume_change_per_unit_strain": 1.42, "band_gap_eV": [5.648, 5.638, 5.627, 5.625, 5.643], "rise_of_the_valence_top_beyond_its_mean_slope_meV": [0, -1, 0, -4, -19], "charge_+1": {"change_in_formation_energy_meV": [796, 403, 0, -405, -806], "the_same_at_the_conduction_band_meV": [817, 414, 0, -407, -790], "mean_distance_from_La_to_its_6_nearest_O_Å": [2.379, 2.388, 2.398, 2.409, 2.421], "mean_distance_from_C_to_its_2_nearest_O_Å": [1.486, 1.485, 1.484, 1.482, 1.48]}, "charge_0": {"change_in_formation_energy_meV": [474, 238, 0, -232, -448], "mean_distance_from_La_to_its_6_nearest_O_Å": [2.392, 2.402, 2.412, 2.423, 2.435], "mean_distance_from_C_to_its_1_nearest_O_Å": [1.425, 1.427, 1.427, 1.426, 1.423]}, "charge_-1": {"change_in_formation_energy_meV": [404, 204, 0, -191, -350], "mean_distance_from_La_to_its_6_nearest_O_Å": [2.395, 2.404, 2.414, 2.425, 2.438], "mean_distance_from_C_to_its_1_nearest_O_Å": [1.526, 1.534, 1.542, 1.548, 1.552]}, "(+1/0)_between_different_centres_above_the_valence_band_eV": [2.869, 3.026, 3.191, 3.365, 3.55], "(0/-1)_between_different_centres_above_the_valence_band_eV": [3.198, 3.235, 3.268, 3.309, 3.366], "notes": ["At +1% and +2%, the two levels of the charge 0 are in reverse order, so these forms give it no stable range there, though another of its centres might."]}, "uniaxial_stress_along_[1 0 0]": {"strain_%": [-1.0, 0.0, 1.0], "stress_GPa": [-3.24, 0.0, 2.98], "volume_change_per_unit_strain": 0.55, "band_gap_eV": [5.607, 5.627, 5.648], "charge_+1": {"change_in_formation_energy_meV": [255, 0, -256], "the_same_at_the_conduction_band_meV": [235, 0, -235], "mean_distance_from_La_to_its_6_nearest_O_Å": [2.394, 2.398, 2.403], "mean_distance_from_C_to_its_2_nearest_O_Å": [1.488, 1.484, 1.48]}, "charge_0": {"change_in_formation_energy_meV": [97, 0, -95], "mean_distance_from_La_to_its_6_nearest_O_Å": [2.409, 2.412, 2.415], "mean_distance_from_C_to_its_1_nearest_O_Å": [1.428, 1.427, 1.426]}, "charge_-1": {"change_in_formation_energy_meV": [92, 0, -86], "mean_distance_from_La_to_its_6_nearest_O_Å": [2.41, 2.414, 2.418], "mean_distance_from_C_to_its_1_nearest_O_Å": [1.541, 1.542, 1.542]}, "(+1/0)_between_different_centres_above_the_valence_band_eV": [3.033, 3.191, 3.352], "(0/-1)_between_different_centres_above_the_valence_band_eV": [3.264, 3.268, 3.277], "notes": ["At +1%, the two levels of the charge 0 are in reverse order, so these forms give it no stable range there, though another of its centres might."]}}, "run_times": ["HSE06 relaxation and search for lower states of the perfect supercell, in the DFT code (144 atoms): 38 s on one H100.", "HSE06 relaxation and search for lower states, in the DFT code, 3 runs (144 atoms): 38 to 43 s each on one H100.", "HSE06 relaxations and searches for lower states under strain of the perfect supercell, in the DFT code, 2 runs (144 atoms): 71 to 140 s each on one H200.", "HSE06 relaxations and searches for lower states under strain of the perfect supercell, in the DFT code (144 atoms): 72 s on one H100.", "HSE06 relaxations and searches for lower states under strain, in the DFT code, 3 runs (144 atoms): 281 to 285 s each on one H100.", "DD-r²SCAN relaxation and search for lower states of the perfect supercell, in the DFT code (144 atoms): 51 s on one H100.", "DD-r²SCAN relaxation and search for lower states, in the DFT code, 3 runs (144 atoms): 47 to 54 s each on one H100.", "r²SCAN relaxation and search for lower states of the perfect supercell, in the DFT code (144 atoms): 185 s on 8 vCPUs (AMD EPYC).", "r²SCAN relaxation and search for lower states, in the DFT code, 3 runs (144 atoms): 405 to 611 s each on 8 vCPUs (AMD EPYC 9755, Intel Xeon)."]}